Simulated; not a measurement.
{"material": "P6₃/m Si₃N₄(10-10) on P4₂/mnm CoF₂(100)", "family": "junctions of semiconductors and insulators", "design": {"substrate": "CoF2", "film": "Si3N4", "fit": 1}, "method": "One abrupt interface between two stoichiometric slabs in vacuum, at 0 K, with the film strained to the substrate. Indices are on the axes of each space group's standard setting. Each crystal was relaxed beforehand in r²SCAN+rVV10 in VASP. The learned potential PET-MAD ranked its faces and endings, and with D3 chose the arrangement, and but for magnetic metals and some other magnets set the film's thinning and inner displacements and each slab's far face, which DFT holds as they are. r²SCAN+rVV10 in our DFT code (PAW, 480 eV, dipole correction) relaxed up to 6 Å on each side of the interface, and the same atoms of each slab alone, for up to three pairs of endings. The values are those of the pair with the highest work of separation less the cost of its two cuts, which is the potential's less what the bare slabs gain in DFT. Band edges are those of the unstrained bulk crystals in HSE06, plus any spin–orbit shift from r²SCAN in VASP, lined up by the atoms' potentials in each slab's middle, and followed to the interface along any field there.", "check_against_measurements": {"summary": "The valence offsets were compared with published measurements on 103 pairs, whatever face was measured, and the conduction offsets on 40, many of them derived from measured gaps. They were 0.91 and 0.93 eV off (root mean square). Half of the valence offsets were within 0.38 eV, but 19 missed by over 1 eV, and the worst by 3.9 eV. Sorted afterwards, those with a face that is said to be made neutral by a partly filled plane, or with a warning of a field, did no better than predicting no change, and those with a gap of over 6 eV were about 1.2 eV off. The work and the dipole are unchecked. About a fifth of the library was added after this comparison: most of its magnets, ordered alloys and semimetals, every crystal of over 24 atoms, and those with Pr, Nd or a noble gas.", "properties": {"valence offset": {"bar": "missed, with a mean error in a change of 0.92 eV, against a bar of 0.35 and 1.76 for predicting no change", "least_change_taken_as_resolved": "0.95 eV"}, "conduction offset": {"bar": "missed, with a mean error in a change of 0.70 eV, against a bar of 0.35 and 1.42 for predicting no change", "least_change_taken_as_resolved": "0.95 eV"}}}, "warnings": ["HSE06 can miss a magnet's gap by over 1 eV. It makes those of iron(III)'s and chromium(III)'s oxides too wide, and those of manganese(II)'s compounds too narrow.", "Nothing tests how far the two crystals would react in time, or whether this interface could be grown. Other faces, endings or oxygen contents can give very different values."], "caution": "Some of these results are doubtful; see the notes after them.", "substrate": {"formula": "CoF2", "space_group": "P4_2/mnm", "lattice_lengths_A": [4.632, 4.632, 3.179], "face": "(100)", "cells_in_the_ending": 1, "outer_planes_before_relaxing": "F, Co at 0.9 Å, F at 1.8 Å, F at 2.3 Å", "on_the_relaxed_bare_face": "each element's outermost atom lies at a depth of 0.0 Å for F and 1.0 Å for Co", "space_group_note": "The group is that without the spins. The cell was relaxed in a magnetic order of lower symmetry.", "hse06_gap_eV": 4.97, "r2scan_rvv10_gap_without_spin_orbit_coupling_eV": 1.71, "spin_orbit_coupling_included": false, "bare_ionisation_energy_eV": 8.06, "bare_electron_affinity_eV": 3.09}, "film": {"formula": "Si3N4", "space_group": "P6_3/m", "lattice_lengths_A": [7.597, 7.597, 2.903], "face": "(10-10)", "cells_in_the_ending": 1, "outer_planes_before_relaxing": "Si, N₃ at 0.6 Å, Si at 1.1 Å, Si at 1.5 Å", "on_the_relaxed_bare_face": "each element's outermost atom lies at a depth of 0.0 Å for N and 0.2 Å for Si", "note": "The lattice lengths are the unstrained crystal's, and the bare levels the strained film's.", "hse06_gap_eV": 5.79, "r2scan_rvv10_gap_without_spin_orbit_coupling_eV": 4.97, "spin_orbit_coupling_included": false, "bare_ionisation_energy_eV": 6.84, "bare_electron_affinity_eV": 1.05}, "fit": "2 cells of Si₃N₄(10-10) on 3 of CoF₂(100), with [0001] along [01-1], in 44.2 Å² and 156 atoms; the film is strained by +3.8% and −3.5% in the plane and −0.7% along its normal", "values": {"valence_offset_eV": -0.11, "conduction_offset_eV": 0.72, "work_of_separation_J_per_m2": 1.48, "shortest_distance_across_A": 1.61, "interface_dipole_eV": -1.33, "alignment": "between types I and II, as the two valence edges are nearly level"}, "standard_errors": {}, "definitions": {"valence_offset_eV": "The film's valence edge less the substrate's.", "conduction_offset_eV": "The film's conduction edge less the substrate's.", "work_of_separation_J_per_m2": "The energy to part the interface into two relaxed slabs, with the film still strained.", "shortest_distance_across_A": "The shortest distance between an atom of the substrate and one of the film.", "interface_dipole_eV": "How far joining raises the film's levels against the substrate's, from where a common vacuum level puts them."}, "search": ["the learned potential PET-MAD, with D3's dispersion, relaxed 32 placings, and has a work of separation of 1.45 J/m² for this one", "CoF₂ ends, before relaxing and in one cell of its face, in F, Co at 0.9 Å, F at 1.8 Å, F at 2.3 Å", "Si₃N₄ ends, before relaxing and in one cell of its face, in Si, N₃ at 0.6 Å, Si at 1.1 Å, Si at 1.5 Å", "the potential has no spin, and was given Zn in place of Co"], "other_endings": [], "bonding": "shortest distance across 1.61 Å (Si–F, the film's atom first); contacts within 1.17 times their covalent radii and 0.7 Å of both atoms' shortest: Si–F 2.3 per nm² at 1.61 Å, N–Co 4.5 per nm² at 2.00–2.03 Å", "magnetism": ["bulk CoF₂ is antiferromagnetic, with 2.7 µB on Co, which came lowest from 7 collinear starts in VASP's r²SCAN before it was relaxed; longer and non-collinear orders weren't tried, and the real crystal's may differ", "in our DFT code's spheres, which differ from VASP's, its magnetic atoms nearest the interface have 2.4 µB on Co, against 2.5 µB on Co at the bare face; inside the slab they have 2.6 µB on Co", "CoF₂'s cells are counted as magnetic ones, and its slab's moments needn't cancel", "with spins started as in the bulk, the joined cell has 0.0 µB, and its parts 0.0"], "moments_of_the_structures_atoms_bohr_magnetons": [-0.09, -2.53, -0.01, 0.02, 2.58, 0.02, -0.02, -2.58, -0.02, 0.02, 2.58, 0.02, -0.02, -2.58, -0.02, 0.02, 2.58, 0.02, -0.02, -2.53, -0.01, 0.02, 2.49, 0.01, -0.09, -2.53, -0.01, 0.02, 2.58, 0.02, -0.02, -2.58, -0.02, 0.02, 2.58, 0.02, -0.02, -2.58, -0.02, 0.02, 2.58, 0.02, -0.02, -2.56, -0.09, 0.04, 2.47, 0.09, -0.09, -2.53, -0.01, 0.02, 2.58, 0.02, -0.02, -2.58, -0.02, 0.02, 2.58, 0.02, -0.02, -2.58, -0.02, 0.02, 2.58, 0.03, -0.03, -2.57, -0.0, 0.03, 2.45, 0.09, 0.0, 0.0, -0.0, -0.0, 0.0, 0.0, -0.0, 0.0, -0.0, -0.0, -0.0, 0.0, 0.0, -0.0, 0.0, -0.0, 0.0, 0.0, 0.0, -0.0, 0.0, 0.0, 0.0, 0.0, -0.0, 0.0, 0.0, 0.0, 0.0, -0.0, 0.0, 0.0, 0.0, 0.0, 0.0, 0.01, 0.0, 0.0, 0.0, 0.0, 0.05, 0.0, -0.0, 0.0, 0.0, -0.0, -0.0, -0.0, -0.0, -0.0, 0.0, -0.0, -0.0, -0.0, 0.0, -0.0, -0.0, 0.0, 0.0, 0.0, -0.0, 0.0, 0.0, 0.0, 0.0, 0.0, 0.0, 0.0, 0.0, 0.0, 0.0, 0.0, 0.0, 0.0, -0.0, 0.0, 0.0, 0.0, 0.0, 0.0, 0.0, -0.0, 0.05, -0.0], "structure": {"cell_A": [[3.179, 4.632, 0.0], [-6.358, 4.632, 0.0], [0.0, 0.0, 51.2]], "symbols": "F Co F F Co F F Co F F Co F F Co F F Co F F Co F F Co F F Co F F Co F F Co F F Co F F Co F F Co F F Co F F Co F F Co F F Co F F Co F F Co F F Co F F Co F F Co F F Co F Si N N N Si Si N N Si Si N N N Si Si N N N Si Si N N Si Si N N N Si Si N N N Si Si N N Si Si N N N Si Si N N N Si Si N N Si Si N N N Si Si N N N Si Si N N Si Si N N N Si Si N N N Si Si N N Si Si N N N Si", "substrate_atoms": 72, "positions_from_the_learned_potential_A": [[-3.18, 6.33, 6.64], [-1.59, 6.9, 7.59], [-3.18, 7.96, 8.47], [-1.59, 5.59, 9.09], [-0.0, 0.0, 9.97], [-4.77, 3.7, 10.87], [-3.18, 6.02, 11.41], [-1.59, 6.95, 12.31], [-3.18, 7.86, 13.22], [-1.59, 5.54, 13.72], [-3.18, 9.26, 14.63], [-4.77, 3.72, 15.54], [-3.18, 6.04, 16.03], [-1.59, 6.95, 16.94], [-3.18, 7.86, 17.85], [-1.59, 5.54, 18.35], [0.0, 0.0, 19.26], [-4.75, 3.64, 20.08], [-3.23, 5.91, 20.84], [-1.57, 6.96, 21.52], [-3.22, 8.09, 22.18], [-1.84, 6.27, 23.31], [-2.87, 4.75, 23.65], [-4.13, 3.62, 25.17], [-0.0, 1.7, 6.64], [-4.77, 6.9, 7.59], [-0.0, 3.33, 8.47], [-4.77, 5.59, 9.09], [-0.0, 4.63, 9.97], [1.59, 3.7, 10.87], [0.0, 1.39, 11.41], [1.59, 2.32, 12.31], [-0.0, 3.23, 13.22], [-4.77, 5.54, 13.72], [-0.0, 4.63, 14.63], [1.59, 3.72, 15.54], [0.0, 1.41, 16.03], [1.59, 2.32, 16.94], [-0.0, 3.23, 17.85], [-4.77, 5.54, 18.35], [-0.0, 4.63, 19.26], [1.57, 3.65, 20.08], [0.02, 1.28, 20.8], [1.55, 2.35, 21.62], [0.07, 3.19, 22.54], [-4.76, 5.5, 23.37], [3.0, 4.73, 23.61], [2.05, 3.5, 24.74], [-0.0, 6.33, 6.64], [-1.59, 2.27, 7.59], [-3.18, 3.33, 8.47], [1.59, 5.59, 9.09], [-3.18, 4.63, 9.97], [-1.59, 3.7, 10.87], [0.0, 6.02, 11.41], [-1.59, 2.32, 12.31], [-3.18, 3.23, 13.22], [1.59, 5.54, 13.72], [-3.18, 4.63, 14.63], [-1.59, 3.72, 15.54], [0.0, 6.04, 16.03], [-1.59, 2.32, 16.94], [-3.18, 3.23, 17.85], [1.59, 5.54, 18.35], [-3.18, 4.63, 19.26], [-1.58, 3.7, 20.18], [0.03, 6.0, 20.76], [-1.53, 2.34, 21.67], [-3.15, 3.38, 22.38], [-1.63, 1.25, 23.32], [0.3, 3.83, 25.54], [-1.44, 4.28, 24.89], [-2.03, 7.19, 44.37], [-1.08, 1.29, 44.56], [-5.13, 4.21, 44.37], [-0.69, 6.24, 44.33], [-2.26, 2.21, 43.89], [-0.11, 0.54, 43.49], [2.45, 3.9, 42.51], [-2.27, 2.21, 42.14], [0.15, 5.67, 41.16], [2.57, 3.84, 40.78], [-5.45, 4.49, 40.34], [-1.04, 6.53, 40.21], [1.27, 4.81, 40.13], [-4.13, 3.54, 39.71], [1.1, 4.91, 38.41], [-4.3, 3.64, 37.99], [-1.99, 1.93, 37.91], [2.41, 3.96, 37.76], [-5.6, 4.61, 37.32], [-3.17, 2.8, 36.95], [-0.78, 6.27, 35.97], [-5.42, 4.5, 35.6], [-3.03, 7.97, 34.62], [-0.61, 6.16, 34.25], [-2.26, 2.18, 33.81], [2.14, 4.21, 33.67], [-1.91, 7.13, 33.59], [-0.95, 1.23, 33.17], [-2.08, 7.23, 31.87], [-1.11, 1.32, 31.46], [-5.17, 4.25, 31.37], [-0.76, 6.28, 31.24], [-2.4, 2.29, 30.8], [0.0, 0.48, 30.41], [2.4, 3.95, 29.43], [-2.21, 2.18, 29.09], [0.21, 5.64, 28.11], [2.45, 3.94, 27.67], [-5.53, 4.55, 27.22], [-1.09, 6.59, 27.27], [1.19, 4.85, 27.03], [-4.19, 3.6, 26.78], [-3.62, 4.87, 44.37], [0.5, 3.61, 44.56], [-3.54, 6.53, 44.37], [-2.28, 3.93, 44.33], [-0.67, 4.52, 43.89], [1.48, 2.86, 43.49], [0.86, 1.58, 42.51], [-0.68, 4.53, 42.14], [-1.44, 3.35, 41.16], [0.98, 1.52, 40.78], [-3.86, 6.81, 40.34], [-2.63, 4.21, 40.21], [-0.32, 2.5, 40.13], [-2.54, 5.86, 39.71], [-0.49, 2.6, 38.41], [-2.71, 5.96, 37.99], [-0.4, 4.25, 37.91], [0.83, 1.64, 37.76], [-4.01, 6.92, 37.32], [-1.58, 5.12, 36.95], [-2.37, 3.95, 35.97], [-3.83, 6.82, 35.6], [-4.62, 5.65, 34.62], [-2.2, 3.85, 34.25], [-0.67, 4.5, 33.81], [0.56, 1.89, 33.67], [-3.49, 4.81, 33.59], [0.64, 3.54, 33.17], [-3.67, 4.91, 31.87], [0.47, 3.64, 31.45], [-3.58, 6.56, 31.36], [-2.35, 3.96, 31.24], [-0.82, 4.62, 30.8], [1.59, 2.8, 30.4], [0.81, 1.62, 29.43], [-0.69, 4.54, 29.08], [-1.38, 3.3, 28.1], [0.84, 1.59, 27.68], [-3.93, 6.85, 27.28], [-2.72, 4.25, 27.34], [-0.34, 2.56, 27.01], [-2.58, 5.89, 27.3]], "relaxed_positions_A": [[-3.18, 6.33, 6.64], [-1.59, 6.9, 7.59], [-3.18, 7.96, 8.47], [-1.59, 5.59, 9.09], [-0.0, 0.0, 9.97], [-4.77, 3.7, 10.87], [-3.18, 6.02, 11.41], [-1.59, 6.95, 12.31], [-3.18, 7.86, 13.22], [-1.59, 5.54, 13.72], [-3.18, 9.26, 14.63], [-4.77, 3.72, 15.54], [-3.18, 6.04, 16.03], [-1.59, 6.95, 16.94], [-3.18, 7.86, 17.85], [-1.59, 5.54, 18.35], [0.0, 0.0, 19.26], [-4.75, 3.66, 20.06], [-3.22, 5.92, 20.81], [-1.57, 6.98, 21.51], [-3.2, 8.07, 22.17], [-1.77, 6.25, 23.28], [-2.86, 4.78, 23.66], [-4.17, 3.58, 25.15], [-0.0, 1.7, 6.64], [-4.77, 6.9, 7.59], [-0.0, 3.33, 8.47], [-4.77, 5.59, 9.09], [-0.0, 4.63, 9.97], [1.59, 3.7, 10.87], [0.0, 1.39, 11.41], [1.59, 2.32, 12.31], [0.0, 3.23, 13.22], [-4.77, 5.54, 13.72], [0.0, 4.63, 14.63], [1.59, 3.72, 15.54], [0.0, 1.41, 16.03], [1.59, 2.32, 16.94], [0.0, 3.23, 17.85], [-4.77, 5.54, 18.35], [0.0, 4.63, 19.26], [1.57, 3.64, 20.09], [0.01, 1.26, 20.81], [1.56, 2.33, 21.62], [0.05, 3.23, 22.48], [-4.74, 5.54, 23.32], [3.0, 4.72, 23.59], [2.04, 3.48, 24.7], [-0.0, 6.33, 6.64], [-1.59, 2.27, 7.59], [-3.18, 3.33, 8.47], [1.59, 5.59, 9.09], [-3.18, 4.63, 9.97], [-1.59, 3.7, 10.87], [0.0, 6.02, 11.41], [-1.59, 2.32, 12.31], [-3.18, 3.23, 13.22], [1.59, 5.54, 13.72], [-3.18, 4.63, 14.63], [-1.59, 3.72, 15.54], [0.0, 6.04, 16.03], [-1.59, 2.32, 16.94], [-3.18, 3.23, 17.85], [1.59, 5.54, 18.35], [-3.18, 4.63, 19.26], [-1.58, 3.69, 20.16], [0.03, 6.01, 20.74], [-1.55, 2.35, 21.65], [-3.17, 3.39, 22.38], [-1.6, 1.28, 23.32], [0.3, 3.82, 25.56], [-1.47, 4.27, 24.89], [-2.03, 7.19, 44.38], [-1.09, 1.3, 44.57], [-5.13, 4.21, 44.38], [-0.7, 6.25, 44.34], [-2.27, 2.21, 43.9], [-0.11, 0.54, 43.5], [2.45, 3.9, 42.52], [-2.27, 2.22, 42.15], [0.15, 5.67, 41.17], [2.56, 3.84, 40.79], [-5.45, 4.49, 40.34], [-1.04, 6.53, 40.22], [1.27, 4.81, 40.14], [-4.13, 3.54, 39.71], [1.1, 4.92, 38.41], [-4.3, 3.65, 37.99], [-1.99, 1.93, 37.91], [2.41, 3.96, 37.77], [-5.6, 4.61, 37.33], [-3.17, 2.8, 36.96], [-0.78, 6.27, 35.98], [-5.43, 4.5, 35.61], [-3.03, 7.97, 34.63], [-0.61, 6.17, 34.26], [-2.26, 2.19, 33.81], [2.14, 4.21, 33.68], [-1.91, 7.13, 33.6], [-0.95, 1.23, 33.18], [-2.08, 7.23, 31.88], [-1.12, 1.32, 31.46], [-5.17, 4.25, 31.37], [-0.76, 6.28, 31.25], [-2.41, 2.29, 30.81], [0.0, 0.48, 30.41], [2.4, 3.95, 29.43], [-2.22, 2.17, 29.09], [0.2, 5.63, 28.11], [2.45, 3.94, 27.68], [-5.53, 4.55, 27.21], [-1.09, 6.58, 27.26], [1.2, 4.84, 27.03], [-4.2, 3.59, 26.76], [-3.62, 4.87, 44.38], [0.5, 3.61, 44.57], [-3.54, 6.53, 44.38], [-2.29, 3.93, 44.34], [-0.68, 4.52, 43.9], [1.48, 2.86, 43.5], [0.86, 1.59, 42.52], [-0.68, 4.53, 42.15], [-1.44, 3.35, 41.17], [0.97, 1.52, 40.79], [-3.86, 6.81, 40.34], [-2.63, 4.21, 40.22], [-0.32, 2.5, 40.14], [-2.54, 5.86, 39.71], [-0.49, 2.6, 38.41], [-2.71, 5.96, 37.99], [-0.4, 4.25, 37.91], [0.82, 1.64, 37.77], [-4.01, 6.92, 37.33], [-1.59, 5.12, 36.96], [-2.37, 3.95, 35.98], [-3.84, 6.82, 35.61], [-4.62, 5.65, 34.63], [-2.2, 3.85, 34.26], [-0.68, 4.5, 33.81], [0.55, 1.89, 33.68], [-3.5, 4.81, 33.6], [0.64, 3.54, 33.18], [-3.67, 4.92, 31.88], [0.47, 3.64, 31.45], [-3.58, 6.56, 31.36], [-2.35, 3.96, 31.25], [-0.83, 4.61, 30.8], [1.59, 2.8, 30.41], [0.81, 1.62, 29.43], [-0.7, 4.54, 29.08], [-1.39, 3.3, 28.1], [0.84, 1.59, 27.68], [-3.93, 6.85, 27.27], [-2.73, 4.24, 27.33], [-0.35, 2.56, 27.02], [-2.59, 5.88, 27.29]], "largest_force_eV_per_A": 0.056}, "notes_on_the_results": {"warnings": ["Alone, the slab of Si₃N₄ has states deep in its gap, as a face that isn't fully reconstructed does. Its bare levels, the dipole and the work may therefore be far from a real surface's, and so may the line-up where the crystals hardly bond.", "CoF₂'s d shells can be filled in several ways of nearly equal energy, and no lower one was sought, in the bulk or in a slab. Its gap and the work are less sure for that.", "The joined cell has rearranged, moving an atom of Co in CoF₂ by 1.9 Å, and another search could end elsewhere.", "The crystals have begun to react or mix, and the values include that. These atoms have lost at least half of their shortest bonds to their own crystal, and are bonded to the other: 1 F of CoF₂ (from Co to Si) and 1 Co of CoF₂ (from F to N)."]}, "run_times": ["structure search with the learned potential PET-MAD and D3 (156 atoms): 676 s on 16 vCPUs (AMD EPYC).", "r²SCAN+rVV10 potentials and edges of a bulk crystal in our DFT code, 2 runs (6 to 14 atoms): 6 to 7 s each on 16 vCPUs (AMD EPYC).", "HSE06 band edges of a bulk crystal in our DFT code, 2 runs (6 to 14 atoms): 8 to 12 s each on 16 vCPUs (AMD EPYC).", "r²SCAN+rVV10 relaxation of a slab in our DFT code, 3 runs (72 to 156 atoms): 161 to 1,034 s each on 16 vCPUs (AMD EPYC).", "r²SCAN+rVV10 single point of a slab in our DFT code, 3 runs (72 to 156 atoms): 53 to 692 s each on 16 vCPUs (AMD EPYC, Intel Xeon)."]}